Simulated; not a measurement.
{"series": "Pairs of an interstitial H with a defect on a site of Ga in wurtzite GaN, at the charge 0", "what_changes": "the partner", "about": "These values are gathered from the members' own records, and the series may have further members that aren't given here. A pair of members is compared in the methods that have both. The methods disagree on it if two put it in opposite orders, each by more than any stated margin, and it's otherwise too close to tell if one is within that margin. Signs are counted likewise. A percentage is null where the mean size is within the margin. Agreement between methods doesn't show that they're right.", "quantities": [{"quantity": "the relaxation volume, in Å³", "methods_and_checks": ["Plane-wave PAW DFT, from supercells' stresses, with each method on its own lattice. Against measurements, and as a share of their mean size, HSE06 missed the volumes of 12 dopants in Si, Ge, GaAs and diamond by 20% on average, the pressure shifts of 16 levels in Si, Ge, GaAs and InP by 19%, and the traceless dipoles of 6 defects in Si and diamond by 26%, with every clear sign right. Most of those levels' shifts are largely the band's own. No other host was checked, and so no oxide or nitride."], "members": [{"member": "Be on a site of Ga", "HSE06": -1.8, "DD-r²SCAN": -1.7, "r²SCAN": -1.7}, {"member": "Ca on a site of Ga", "HSE06": 13.0, "DD-r²SCAN": 12.9, "r²SCAN": 13.1, "HSEsol": 12.5}, {"member": "Cd on a site of Ga", "HSE06": 11.1, "DD-r²SCAN": 11.0, "r²SCAN": 11.2}, {"member": "Fe on a site of Ga", "HSE06": 7.7, "DD-r²SCAN": 7.6, "r²SCAN": 7.3}, {"member": "Ge on a site of Ga", "HSE06": 1.8, "DD-r²SCAN": 1.8, "r²SCAN": 2.1}, {"member": "Li on a site of Ga", "HSE06": 4.9, "DD-r²SCAN": 4.9, "HSEsol": 4.5}, {"member": "Mg on a site of Ga", "HSE06": 5.8, "DD-r²SCAN": 5.7, "r²SCAN": 5.8}, {"member": "Mn on a site of Ga", "HSE06": 9.2, "DD-r²SCAN": 9.2, "r²SCAN": 8.9}, {"member": "Si on a site of Ga", "HSE06": -2.7, "DD-r²SCAN": -2.6, "r²SCAN": -2.5}, {"member": "Sn on a site of Ga", "HSE06": 9.4, "DD-r²SCAN": 9.4, "r²SCAN": 9.7}, {"member": "Zn on a site of Ga", "HSE06": 7.0, "DD-r²SCAN": 6.8, "r²SCAN": 6.8}, {"member": "a vacancy of Ga", "HSE06": 3.2, "DD-r²SCAN": 3.0, "r²SCAN": 2.1}], "agreement": {"margin": 0.7, "all methods": {"on_each_member's_sign": {"agree": 12, "disagree": 0}, "on_each_pair's_order": {"agree": 63, "disagree": 0, "too_close_to_tell": 3}}, "DD-r²SCAN against HSE06": {"on_each_member's_sign": {"agree": 12, "disagree": 0}, "on_each_pair's_order": {"agree": 64, "disagree": 0, "too_close_to_tell": 2}, "mean_difference": -0.05, "mean_absolute_difference_as_percent_of_the_mean_size": 1.3, "mean_absolute_difference_in_changes_between_members_as_percent_of_their_mean_size": 2.0}, "r²SCAN against HSE06": {"on_each_member's_sign": {"agree": 11, "disagree": 0}, "on_each_pair's_order": {"agree": 52, "disagree": 0, "too_close_to_tell": 3}, "mean_difference": -0.0818, "mean_absolute_difference_as_percent_of_the_mean_size": 4.3, "mean_absolute_difference_in_changes_between_members_as_percent_of_their_mean_size": 7.2}, "HSEsol against HSE06": {"on_each_member's_sign": {"agree": 2, "disagree": 0}, "on_each_pair's_order": {"agree": 1, "disagree": 0}, "mean_difference": -0.45, "mean_absolute_difference_as_percent_of_the_mean_size": 5.0, "mean_absolute_difference_in_changes_between_members_as_percent_of_their_mean_size": 1.2}}}]}